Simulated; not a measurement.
{"title": "Ordered monolayers of R–PO(OH)₂ (R = benzyl) on bare TiN(100)", "method": "Plane-wave PAW DFT in VASP 6.6.1, at 0 K with no vibrations. rev-vdW-DF2 relaxed the structures, and r²SCAN+rVV10, optB88-vdW and BEEF-vdW are single points on those. The three vdW-DFs use VASP's recommended PAW datasets at 500 eV, and r²SCAN+rVV10 harder ones at 600 eV. The single points have real-space projectors, a dipole correction and on a metal a finer mesh of k-points than the relaxations. Smearing is Gaussian, of 0.15 eV on a metal and otherwise 0.03, and energies are extrapolated to none. At each density, rigid molecules with extended chains were packed from random starts, the learned potential PET-MAD-S with D3 relaxed and varied the best of those, and DFT relaxed the lowest few. The free molecule is the lowest of up to four conformers, with its chain extended. A second search on the potential began from the lowest arrangements of the heads and their protons that it had found with ethyl tails. Further searches started with a ring lying flat on the face, and at each density also with an upright molecule beside it. That one had to stay bound to the face.", "known_errors": "This kind of calculation missed our marks against measured monolayers, each of which was compared at its measured density, or else at the one with the lowest energy per molecule. For 33 layers the change of work function was off by 0.5 to 0.6 eV (69 to 87%, by the functional), mostly too negative, which is about as poor as guessing one value. Only 8 of those were measured from a clean face, and there rev-vdW-DF2 was off by 0.4 eV (56%). The tilts of 22 were off by 23° (109%), mostly too large. The thicknesses of 13 were off by 18%, and the densities of 18 by 19%, both mostly too small. The energies are unchecked. A second, harder search of 55 random layers found a packing over 0.1 eV lower for 3 of them, by up to 0.3 eV (16%). It moved their changes of work function, which depend strongly on the packing, by about 0.14 eV (12%) on average, and by up to 1.6 eV. Finer k-points moved 16 layers' energies by at most 0.02 eV (0.3% on average). The layer is a perfect crystal with at most three molecules in its cell, on a flat face. So small a cell can space the heads unevenly, which overstates a layer's crowding. A real layer has disordered chains, domains and pinholes, and may rebuild the face, as thiolates do on Cu, Ag and Au by binding adatoms. The search started from the stated form of the head, with acidic protons free to move, so another form may be lower. No barrier to forming the layer, or to its falling apart, was calculated. The energies leave out the entropy that a gas loses on binding, and any solvent, so they don't by themselves say which density forms. ", "face": {"name": "bare TiN(100)", "made": "The slab was cut from the bulk crystal, with 4 atomic layers. The lowest 2 are held at the bulk's places. It keeps the lattice constants of r²SCAN+rVV10, and was relaxed again in each layer's own cell."}, "molecule": {"formula": "C₇H₉O₃P", "smiles": "OP(=O)(O)Cc1ccccc1", "R": "benzyl"}, "equation": "R–PO(OH)₂ → RPO₃H* + ½ H₂", "notation": "* marks what is on the face, and a negative energy is downhill from the clean face and the gas. A tilt is from the face's normal, and the thickness runs from the clean face's highest atom to each molecule's highest, both other than H, and is averaged over the cell's molecules. The change of work function is that of the vacuum level over the face, against that under the slab.", "layers": [{"molecules_per_nm²": 4.48, "area_per_molecule_Å²": 22.3, "molecules_in_the_cell": 2, "k_points": "4×10", "energy_of_the_equation_per_molecule_eV": {"rev-vdW-DF2": -3.36, "r²SCAN+rVV10": -3.73, "optB88-vdW": -3.75, "BEEF-vdW": -2.74}, "energy_per_area_in_rev-vdW-DF2_eV_per_nm²": -15.1, "change_of_work_function_eV": {"rev-vdW-DF2": 0.59, "r²SCAN+rVV10": 0.74, "optB88-vdW": 0.63, "BEEF-vdW": 0.71}, "work_function_of_the_clean_slab_eV": {"rev-vdW-DF2": 3.19, "r²SCAN+rVV10": 2.79, "optB88-vdW": 3.18, "BEEF-vdW": 3.14}, "tilt_of_each_tail_degrees": [28, 44], "thickness_Å": 7.8, "each_molecule's_bonds_to_the_face_Å": ["O–Ti 2.11, O–Ti 2.16", "O–Ti 1.99, O–Ti 2.02"], "packings_relaxed_with_the_potential": 236, "DFT's_other_packings_above_it_eV_per_molecule": [0.02, 0.22]}, {"molecules_per_nm²": 3.74, "area_per_molecule_Å²": 26.8, "molecules_in_the_cell": 1, "k_points": "7×10", "energy_of_the_equation_per_molecule_eV": {"rev-vdW-DF2": -3.46, "r²SCAN+rVV10": -3.82, "optB88-vdW": -3.82, "BEEF-vdW": -2.93}, "energy_per_area_in_rev-vdW-DF2_eV_per_nm²": -12.9, "change_of_work_function_eV": {"rev-vdW-DF2": 0.53, "r²SCAN+rVV10": 0.68, "optB88-vdW": 0.57, "BEEF-vdW": 0.66}, "work_function_of_the_clean_slab_eV": {"rev-vdW-DF2": 3.2, "r²SCAN+rVV10": 2.79, "optB88-vdW": 3.2, "BEEF-vdW": 3.15}, "tilt_of_each_tail_degrees": [51], "thickness_Å": 7.3, "each_molecule's_bonds_to_the_face_Å": ["O–Ti 2.05, O–Ti 2.10"], "packings_relaxed_with_the_potential": 240, "DFT's_other_packings_above_it_eV_per_molecule": [0.03, 0.21]}, {"molecules_per_nm²": 3.2, "area_per_molecule_Å²": 31.2, "molecules_in_the_cell": 2, "k_points": "5×6", "energy_of_the_equation_per_molecule_eV": {"rev-vdW-DF2": -3.37, "r²SCAN+rVV10": -3.71, "optB88-vdW": -3.7, "BEEF-vdW": -2.98}, "energy_per_area_in_rev-vdW-DF2_eV_per_nm²": -10.8, "change_of_work_function_eV": {"rev-vdW-DF2": 0.45, "r²SCAN+rVV10": 0.6, "optB88-vdW": 0.5, "BEEF-vdW": 0.57}, "work_function_of_the_clean_slab_eV": {"rev-vdW-DF2": 3.19, "r²SCAN+rVV10": 2.79, "optB88-vdW": 3.19, "BEEF-vdW": 3.15}, "tilt_of_each_tail_degrees": [51, 48], "thickness_Å": 7.2, "each_molecule's_bonds_to_the_face_Å": ["O–Ti 2.06, O–Ti 2.13", "O–Ti 2.03, O–Ti 2.15"], "packings_relaxed_with_the_potential": 240, "DFT's_other_packings_above_it_eV_per_molecule": [0.07, 0.13, 0.3]}], "between_the_densities": {"molecules_per_nm²_with_the_lowest_energy_per_molecule": {"rev-vdW-DF2": 3.74, "r²SCAN+rVV10": 3.74, "optB88-vdW": 3.74, "BEEF-vdW": 3.2}, "one_density_is_within_0.05_eV_of_the_lowest_in_every_method": false, "energy_of_each_added_molecule_eV": {"from 3.20 to 3.74 per nm²": {"rev-vdW-DF2": -4.0, "r²SCAN+rVV10": -4.5, "optB88-vdW": -4.5, "BEEF-vdW": -2.6}, "from 3.74 to 4.48 per nm²": {"rev-vdW-DF2": -2.9, "r²SCAN+rVV10": -3.3, "optB88-vdW": -3.4, "BEEF-vdW": -1.8}}, "note": "An added molecule's energy is a small difference between two layers, which magnifies their errors several times."}, "structure_of_one_layer": {"molecules_per_nm²": 4.48, "cell_Å": [[-0.0, 10.77, 0.0], [-4.142, -0.828, 0.0], [0.0, 0.0, 36.0]], "atoms_Å": ["Ti -0.41 2.07 1.00 held", "N -2.49 1.66 1.00 held", "Ti -2.49 1.66 3.11 held", "N -0.41 2.07 3.11 held", "Ti -0.42 2.07 5.24", "N -2.49 1.66 5.27", "Ti -2.50 1.65 7.38", "N -2.91 3.72 7.31", "Ti -2.90 3.73 1.00 held", "N -0.83 4.14 1.00 held", "Ti -0.83 4.14 3.11 held", "N -2.90 3.73 3.11 held", "Ti -2.90 3.72 5.23", "N -0.83 4.14 5.25", "Ti -0.83 4.14 7.37", "N -1.23 6.24 7.29", "Ti -3.73 7.87 1.00 held", "N -1.66 8.28 1.00 held", "Ti -1.66 8.28 3.11 held", "N -3.73 7.87 3.11 held", "Ti -3.73 7.87 5.23", "N -1.66 8.29 5.24", "Ti -1.65 8.29 7.23", "N -2.07 -0.43 7.34", "Ti -2.07 -0.41 1.00 held", "N 0.00 0.00 1.00 held", "Ti 0.00 0.00 3.11 held", "N -2.07 -0.41 3.11 held", "Ti -2.08 -0.40 5.24", "N -0.00 0.00 5.25", "Ti -0.00 -0.00 7.35", "N -0.43 2.07 7.31", "Ti -1.24 6.21 1.00 held", "N -3.31 5.80 1.00 held", "Ti -3.31 5.80 3.11 held", "N -1.24 6.21 3.11 held", "Ti -1.24 6.20 5.22", "N -3.31 5.80 5.26", "Ti -3.31 5.81 7.40", "N -3.72 7.87 7.36", "O -4.10 10.11 9.45", "P -3.16 11.01 10.30", "O -2.68 12.25 9.53", "O -1.95 10.11 10.75", "C -4.08 11.48 11.80", "C -3.36 11.82 13.08", "C -3.45 13.10 13.65", "C -2.90 13.37 14.90", "C -2.22 12.37 15.60", "C -2.13 11.09 15.05", "C -2.71 10.82 13.81", "H -1.10 10.35 10.20", "H -4.75 10.62 12.00", "H -4.74 12.31 11.48", "H -3.97 13.89 13.10", "H -3.00 14.37 15.32", "H -1.77 12.59 16.57", "H -1.62 10.30 15.60", "H -2.68 9.80 13.41", "O -3.10 5.71 9.40", "P -2.06 4.90 10.20", "O -0.94 4.29 9.35", "O -2.71 3.71 11.01", "C -1.37 5.98 11.46", "C -2.33 6.40 12.53", "C -3.29 7.39 12.28", "C -4.15 7.81 13.28", "C -4.06 7.26 14.56", "C -3.12 6.27 14.82", "C -2.26 5.83 13.80", "H -2.81 2.89 10.42", "H -0.98 6.85 10.90", "H -0.49 5.47 11.88", "H -3.34 7.84 11.28", "H -4.89 8.58 13.07", "H -4.74 7.58 15.35", "H -3.04 5.83 15.82", "H -1.52 5.06 14.01"]}, "run_times": ["rev-vdW-DF2 relaxation of a molecule in VASP, with the learned potential PET-MAD-S choosing the steps, 4 runs (20 atoms): 367 to 584 s each on 32 vCPUs (AMD EPYC).", "single points of a molecule in VASP, in rev-vdW-DF2, optB88-vdW, BEEF-vdW (20 atoms): 721 s on 32 vCPUs (AMD EPYC).", "single points of a molecule in VASP, in r²SCAN+rVV10 (20 atoms): 303 s on 32 vCPUs (AMD EPYC).", "rev-vdW-DF2 relaxation of a molecule in VASP, with the learned potential PET-MAD-S choosing the steps (2 atoms): 160 s on 8 vCPUs (AMD EPYC).", "single points of a molecule in VASP, in rev-vdW-DF2, optB88-vdW, BEEF-vdW (2 atoms): 206 s on 8 vCPUs (AMD EPYC).", "single points of a molecule in VASP, in r²SCAN+rVV10 (2 atoms): 183 s on 8 vCPUs (AMD EPYC).", "search over packings with the learned potential PET-MAD-S and D3, 15 runs (64 to 94 atoms): 311 to 1,000 s each on 32 vCPUs (AMD EPYC, Intel Xeon).", "rev-vdW-DF2 relaxation in VASP, with the learned potential PET-MAD-S choosing the steps, 9 runs (56 to 94 atoms): 941 to 5,183 s each on 32 vCPUs (AMD EPYC, Intel Xeon).", "rev-vdW-DF2 relaxation in VASP, with the learned potential PET-MAD-S choosing the steps, 7 runs (24 to 43 atoms): 1,148 to 2,972 s each on 16 vCPUs (AMD EPYC, Intel Xeon).", "single points in VASP, in rev-vdW-DF2, optB88-vdW, BEEF-vdW, 3 runs (56 to 94 atoms): 3,113 to 4,942 s each on 32 vCPUs (AMD EPYC).", "single points in VASP, in r²SCAN+rVV10, 6 runs (24 to 94 atoms): 2,688 to 11,643 s each on 32 vCPUs (AMD EPYC, Intel Xeon).", "single points in VASP, in rev-vdW-DF2, with spin, 2 runs (78 to 94 atoms): 946 to 3,458 s each on 32 vCPUs (AMD EPYC, Intel Xeon).", "single points in VASP, in rev-vdW-DF2, optB88-vdW, BEEF-vdW, 3 runs (24 to 43 atoms): 2,019 to 4,457 s each on 16 vCPUs (AMD EPYC, Intel Xeon).", "search over packings with the learned potential PET-MAD-S and D3, 7 runs (36 to 43 atoms): 160 to 521 s each on 16 vCPUs (AMD EPYC, Intel Xeon).", "single points in VASP, in rev-vdW-DF2, with spin (43 atoms): 833 s on 16 vCPUs (AMD EPYC)."]}